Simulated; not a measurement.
{"formula": "RaLa2ZnS5", "space_group": "I4/mcm", "property": "effective masses", "method": {"name": "r²SCAN+rVV10 without spin–orbit coupling or phonons, as the bare bands' conductivity masses, averaged over each edge's carriers at 300 K", "program": "The DFT code and BoltzTraP2 26.3.1", "known_error": "In our tests against HSE06 with spin–orbit coupling, r²SCAN's mean masses were 8% off for the electrons of 12 semiconductors and 13% off for the holes of nine, which were mostly too light."}, "notes": ["A carrier's mass is the harmonic mean over directions.", "The distance to the next band is the least at one k-point, among the states within 0.1 eV of the edge.", "Spin–orbit coupling on its heavy atoms can change the masses markedly.", "Spin–orbit coupling splits a degenerate valence top, and can make the holes' density-of-states mass lighter.", "Coordinates of k are in the reciprocal axes of the conventional cell.", "The remaining notes are on the crystal's structure and ground state.", "Nearly all the compounds of Ra from which the hull is built are copies of like elements' compounds, so a missing competing phase is likelier than usual.", "The gap in r²SCAN+rVV10 is typically 20 to 30% too narrow, by our tests."], "structure": {"cell": {"a": 8.01, "c": 13.711}, "sites": [["Ra", "4a", 0, 0, 0.25], ["La", "8h", 0.1632, 0.6632, 0], ["Zn", "4b", 0, 0.5, 0.25], ["S", "4c", 0, 0, 0], ["S", "16l", 0.1482, 0.6482, 0.3644]], "relaxed_in": "r²SCAN+rVV10", "starting_structure": "a guess, made by putting other elements into another crystal's structure, with its cell estimated from like compounds, by learned potentials and a fit to DFT's volumes"}, "values": {"electron_mass_mₑ": 0.57, "electron_masses_by_direction_mₑ": {"in the ab plane": 0.46, "along c": 1.1}, "electron_density_of_states_mass_mₑ": 0.59, "effective_density_of_conduction_states_at_300_K_per_cm3": 1.1e+19, "conduction_bottom_at": "zone-boundary point k = (0, 0, 1)", "distance_to_the_next_conduction_band_eV": 0.87, "hole_mass_mₑ": 0.84, "hole_masses_by_direction_mₑ": {"in the ab plane": 0.84, "along c": 0.85}, "hole_density_of_states_mass_mₑ": 1.6, "effective_density_of_valence_states_at_300_K_per_cm3": 5.1e+19, "valence_top_at": "Γ", "distance_to_the_next_valence_band_eV": 0.0}, "ground_state": {"method": "r²SCAN+rVV10", "program": "dft", "energy_above_hull_meV_per_atom": 0, "magnetic_order": "none"}, "notes_on_the_results": {"notes": ["Two bands meet at the valence top, to within 5 meV."]}, "run_times": {"this_property": ["r²SCAN+rVV10 single point with band energies, 6 runs (18 atoms, 3×3×3 k-mesh): from 17 s (bands at 106 k-points) to 53 s (bands at 320 k-points) on 16 vCPUs, summing to 2.9 min.", "BoltzTraP2, band interpolation and Boltzmann transport (18 atoms, 5 bands, 392 irreducible k-points): 8 s on 4 vCPUs (AMD EPYC).", "Together these used 47 vCPU-minutes."]}}